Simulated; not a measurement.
{"series": "Competing phases: perovskite ATiO₃ with 2 K for A and 2 Ta for Ti in 8 formula units, with its cations in a quasi-random order, stress-free", "what_changes": "A", "about": "These values are gathered from the members' own records, and the series may have further members that aren't given here. A pair of members is compared in the methods that have both. The methods disagree on it if two put it in opposite orders, each by more than any stated margin, and it's otherwise too close to tell if one is within that margin. Signs are counted likewise. A percentage is null where the mean size is within the margin. Agreement between methods doesn't show that they're right.", "quantities": [{"quantity": "its energy over the compounds into which it could split, in meV per formula unit", "methods_and_checks": ["DFT in VASP at 0 K, in small ordered cells, from structures that the learned potential PET-MAD proposed. Each functional has its own relaxations, but for HSE06, which is on the r²SCAN+rVV10 structures. For such cells it has no check against measurements. A doped cell is one arrangement in one shape of cell, either of which can decide the sign of a change."], "members": [{"member": "Ba", "note": "As the cell repeats, its added K and Ta atoms form endless rows of sites under 4 Å apart.", "r²SCAN+rVV10": 46.4, "PBEsol": 38.9, "LDA": 49.9, "HSE06": 36.1}, {"member": "Ca", "note": "As the cell repeats, its added K and Ta atoms form endless rows of sites under 4 Å apart. ", "r²SCAN+rVV10": 113.4, "PBEsol": 110.0, "LDA": 125.9, "HSE06": 99.2}], "agreement": {"margin": 1.5, "all methods": {"on_each_member's_sign": {"agree": 2, "disagree": 0}, "on_each_pair's_order": {"agree": 1, "disagree": 0}}, "PBEsol against r²SCAN+rVV10": {"on_each_member's_sign": {"agree": 2, "disagree": 0}, "on_each_pair's_order": {"agree": 1, "disagree": 0}, "mean_difference": -5.45, "mean_absolute_difference_as_percent_of_the_mean_size": 6.8, "mean_absolute_difference_in_changes_between_members_as_percent_of_their_mean_size": 6.1}, "LDA against r²SCAN+rVV10": {"on_each_member's_sign": {"agree": 2, "disagree": 0}, "on_each_pair's_order": {"agree": 1, "disagree": 0}, "mean_difference": 8.0, "mean_absolute_difference_as_percent_of_the_mean_size": 10.0, "mean_absolute_difference_in_changes_between_members_as_percent_of_their_mean_size": 13.4}, "HSE06 against r²SCAN+rVV10": {"on_each_member's_sign": {"agree": 2, "disagree": 0}, "on_each_pair's_order": {"agree": 1, "disagree": 0}, "mean_difference": -12.2, "mean_absolute_difference_as_percent_of_the_mean_size": 15.3, "mean_absolute_difference_in_changes_between_members_as_percent_of_their_mean_size": 5.8}}}]}